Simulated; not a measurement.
{"material": "Fd-3m TiW(111) [bcc (111)] on I-42d MgSiAs₂(100)", "family": "metals on semiconductors and insulators", "design": {"substrate": "MgSiAs2", "film": "TiW", "fit": 1}, "method": "One abrupt interface between two stoichiometric slabs in vacuum, at 0 K, with the film strained to the substrate. Indices are on the axes of each space group's standard setting. Each crystal was relaxed beforehand in r²SCAN+rVV10 in VASP. The learned potential PET-MAD ranked its faces and endings, and with D3 chose the arrangement, and but for magnetic metals and some other magnets set the film's thinning and inner displacements and each slab's far face, which DFT holds as they are. r²SCAN+rVV10 in our DFT code (PAW, 480 eV, dipole correction) relaxed up to 6 Å on each side of the interface, and the same atoms of each slab alone, for up to three pairs of endings. The values are those of the pair with the highest work of separation less the cost of its two cuts, which is the potential's less what the bare slabs gain in DFT. Band edges are those of the unstrained bulk crystals in HSE06, plus any spin–orbit shift from r²SCAN in VASP, lined up by the atoms' potentials in each slab's middle, and followed to the interface along any field there.", "check_against_measurements": {"summary": "The barriers were compared with published measurements on 249 pairs, whatever face was measured and with a pair's two barriers related by its measured gap, and were 0.45 eV off for electrons and 0.53 for holes (root mean square), with the largest misses on wide gaps. Their differences between two substrates under one metal beat predicting none, though for electrons only narrowly without the gaps of over 5 eV, but those between two metals on one substrate didn't: they were 0.44 eV off against 0.38, though 70% of those measured at 0.2 eV or more had the right sign. The works were compared with those of 62 pairs, mostly from liquid drops on ceramics or glass and then raised by 28% (the median by which the solid metals' calculated surface energies exceed their liquids' measured surface tensions), and were 0.76 J/m² too high on average, most of all on nitrides, SiC and diamond, and their differences were worse than predicting none (1.04 against 0.54 J/m²). The dipole is unchecked. Where two metals' barriers were calculated to differ by 0.65 eV or more, the measured difference was typically a third of that, so a ranking of metals is the calculation's, and may not hold in real contacts. The 25 electron barriers that were calculated at 0.6 eV or less, with 1.5 eV or more for holes, were 0.5 eV too low on average. About a fifth of the library was added after this comparison: most of its magnets, ordered alloys and semimetals, every crystal of over 24 atoms, and those with Pr, Nd or a noble gas. Eleven electron barriers with those metals, seven of them Cr's, were then 0.77 eV off, or 0.43 without Cr on BN, which was 2.2 eV too low. Three more were stopped unfinished.", "properties": {"electron barrier": {"bar": "missed, with an error in a change of substrate of 0.63 eV, against a bar of 0.40 and 1.31 for predicting no change", "least_change_taken_as_resolved": "0.65 eV"}, "hole barrier": {"bar": "missed, with an error in a change of substrate of 0.80 eV, against a bar of 0.40 and 1.71 for predicting no change", "least_change_taken_as_resolved": "0.8 eV"}}, "failed": {"a barrier's change between two metals on one substrate": "an error of 0.44 eV, against a bar of 0.40 and 0.38 for predicting no change", "work of separation": "an error in a change of 1.04 J/m², against a bar of 0.45 and 0.54 for predicting no change"}}, "warnings": ["Under this face, TiW's ordered cell has planes with unlike shares of Ti and W, where a random alloy's are alike. So its bare levels and the values belong to this ordering and ending, and needn't be the alloy's.", "TiW is a small ordered cell, which stands for a crystal whose mixed atoms are usually disordered.", "Nothing tests how far the two crystals would react in time, or whether this interface could be grown. Other faces, endings or oxygen contents can give very different values."], "caution": "Some of these results are doubtful; see the notes after them.", "substrate": {"formula": "MgSiAs2", "space_group": "I-42d", "lattice_lengths_A": [5.901, 5.901, 10.67], "face": "(100)", "cells_in_the_ending": 1, "outer_planes_before_relaxing": "As₂, Mg₂Si₂ at 1.5 Å, As₃ at 2.9 Å (the cut goes through a plane of As₄, and leaves it partly filled, with As₂)", "on_the_relaxed_bare_face": "each element's outermost atom lies at a depth of 0.0 Å for As, 1.0 Å for Mg and 1.5 Å for Si", "hse06_gap_eV": 1.76, "r2scan_rvv10_gap_without_spin_orbit_coupling_eV": 1.47, "spin_orbit_coupling_included": true, "bare_ionisation_energy_eV": 5.71, "bare_electron_affinity_eV": 3.96}, "film": {"formula": "TiW", "space_group": "Fd-3m", "lattice_lengths_A": [6.341, 6.341, 6.341], "face": "(111)", "cells_in_the_ending": 1, "outer_planes_before_relaxing": "Ti, Ti at 0.9 Å, W at 1.8 Å, W at 2.7 Å", "on_the_relaxed_bare_face": "each element's outermost atom lies at a depth of 0.0 Å for Ti and 1.7 Å for W", "note": "The lattice lengths are the unstrained crystal's, and the bare levels the strained film's.", "bare_work_function_eV": 3.34}, "fit": "7 cells of TiW(111) on 2 of MgSiAs₂(100), with [12-3] along [010], in 125.9 Å² and 240 atoms; the film is strained by +3.9% and −0.5% in the plane and −1.7% along its normal", "values": {"electron_barrier_eV": 0.58, "hole_barrier_eV": 1.17, "work_of_separation_J_per_m2": 3.45, "shortest_distance_across_A": 2.41, "interface_dipole_eV": -1.2}, "standard_errors": {"work_of_separation_J_per_m2": 0.13, "electron_barrier_eV": 0.14, "hole_barrier_eV": 0.14, "interface_dipole_eV": 0.02, "shortest_distance_across_A": 0.03}, "definitions": {"electron_barrier_eV": "The substrate's conduction edge less the Fermi level.", "hole_barrier_eV": "The Fermi level less the substrate's valence edge.", "work_of_separation_J_per_m2": "The energy to part the interface into two relaxed slabs, with the film still strained.", "shortest_distance_across_A": "The shortest distance between an atom of the substrate and one of the film.", "interface_dipole_eV": "How far joining raises the film's levels against the substrate's, from where a common vacuum level puts them.", "standard_errors": "Rough allowances for tied endings, a field in a slab, charge in r²SCAN's bands or a semimetal's gap on the k-mesh. They aren't statistical, and leave out the method's own error."}, "search": ["the learned potential PET-MAD, with D3's dispersion, relaxed 120 placings of 6 pairs of endings, and has a work of separation of 3.71 J/m² for this one", "MgSiAs₂ ends, before relaxing and in one cell of its face, in As₂, Mg₂Si₂ at 1.5 Å, As₃ at 2.9 Å (the cut goes through a plane of As₄, and leaves it partly filled, with As₂)", "TiW ends, before relaxing and in one cell of its face, in Ti, Ti at 0.9 Å, W at 1.8 Å, W at 2.7 Å", "TiW's indices are on its ordered cell's axes, and its (111) is the (111) face of its parent bcc"], "other_endings": ["in the same DFT with MgSiAs₂ ending in MgSi, As₃ at 1.4 Å, As at 1.7 Å, Mg₂Si₂ at 3.0 Å (the cut goes through a plane of Mg₂Si₂, and leaves it partly filled, with MgSi) and TiW ending in Ti, W at 0.9 Å, W at 1.8 Å, Ti at 2.7 Å, which ranks 0.09 J/m² behind: electron barrier 0.87 eV, hole barrier 0.88 eV, dipole −1.16 eV and work of separation 3.36 J/m², with a bare ionisation energy of 5.32 eV for MgSiAs₂, a bare work function of 3.28 eV for TiW and W–Si nearest across (its joined cell's furthest atom, of Mg, moved 2.60 Å; less sure, for a rearranged joined cell, a rearranged bare slab and the start of a reaction or of mixing)", "in the same DFT with TiW ending in Ti, W at 0.9 Å, W at 1.8 Å, Ti at 2.7 Å, which ranks 0.10 J/m² behind: electron barrier 0.52 eV, hole barrier 1.23 eV, dipole −1.20 eV and work of separation 3.19 J/m², with a bare work function of 3.28 eV for TiW and Ti–As nearest across (its joined cell's furthest atom, of As, moved 2.38 Å; less sure, for states deep in a bare slab's gap, a rearranged joined cell, a rearranged bare slab and the start of a reaction or of mixing)", "another pair of endings ties with the first, in this ranking or in the potential's alone, so its values could have come first"], "bonding": "shortest distance across 2.41 Å (W–Si, the film's atom first); contacts within 1.17 times their covalent radii and 0.7 Å of both atoms' shortest: W–Si 0.8 per nm² at 2.41 Å, Ti–Si 11.1 per nm² at 2.45–2.93 Å, W–As 3.2 per nm² at 2.45–2.55 Å, Ti–As 22.2 per nm² at 2.50–3.14 Å, Ti–Mg 12.7 per nm² at 2.91–3.41 Å, W–Mg 0.8 per nm² at 2.92 Å", "structure": {"cell_A": [[-11.802, 0.0, 0.0], [-5.901, -10.67, 0.0], [0.0, 0.0, 50.4]], "symbols": "As As Mg Mg Si Si As As As As Mg Mg Si Si As As As As Mg Mg Si Si As As As As Mg Mg Si Si As As As As Mg Mg Si Si As As As As Mg Mg Si Si As As As As Mg Mg Si Si As As As As Mg Mg Si Si As As As As Mg Mg Si Si As As As As Mg Mg Si Si As As As As Mg Mg Si Si As As As As Mg Mg Si Si As As As As Mg Mg Si Si As As As As Mg Mg Si Si As As As As Mg Mg Si Si As As As As Mg Mg Si Si As As W W Ti Ti W W Ti Ti W W Ti Ti W W Ti Ti W W Ti Ti W W Ti Ti W W Ti Ti W W Ti Ti W W Ti Ti W W Ti Ti W W Ti Ti W W Ti Ti W W Ti Ti W W Ti Ti W W Ti Ti W W Ti Ti W W Ti Ti W W Ti Ti W W Ti Ti W W Ti Ti W W Ti Ti W W Ti Ti W W Ti Ti W W Ti Ti W W Ti Ti W W Ti Ti W W Ti Ti W W Ti Ti", "substrate_atoms": 128, "positions_from_the_learned_potential_A": [[-10.02, -3.09, 6.69], [-8.03, -1.51, 6.94], [-9.24, -4.81, 8.45], [-11.2, -8.87, 8.63], [-9.25, -10.62, 8.31], [-11.82, -2.46, 8.25], [-10.55, -1.24, 9.82], [-7.68, -9.34, 9.6], [-7.08, -4.08, 9.6], [-10.34, -6.7, 9.88], [-11.99, -10.51, 11.34], [-8.81, -2.69, 11.18], [-11.81, -5.35, 11.19], [-8.82, -7.99, 11.17], [-7.38, -6.67, 12.46], [-10.54, -4.0, 12.68], [-10.11, -9.34, 12.68], [-7.38, -1.33, 12.89], [-8.85, -5.33, 14.15], [-11.8, -8.0, 14.15], [-2.95, 0.0, 14.15], [-11.8, -2.67, 14.15], [-10.33, -1.33, 15.41], [-7.59, -9.34, 15.63], [-7.16, -4.0, 15.63], [-10.33, -6.67, 15.84], [-5.9, 0.0, 17.1], [-8.85, -2.67, 17.1], [-11.8, -5.33, 17.1], [-8.85, -8.0, 17.1], [-7.38, -6.67, 18.37], [-10.54, -4.0, 18.58], [-10.11, -9.34, 18.58], [-7.38, -1.33, 18.79], [-8.85, -5.33, 20.05], [-11.8, -8.0, 20.05], [-2.95, 0.0, 20.05], [-11.8, -2.67, 20.05], [-10.33, -1.33, 21.32], [-7.59, -9.34, 21.53], [-7.16, -4.0, 21.53], [-10.33, -6.67, 21.74], [-5.9, 0.0, 23.0], [-8.85, -2.67, 23.0], [-11.8, -5.33, 23.0], [-8.85, -8.0, 23.0], [-7.38, -6.67, 24.27], [-10.54, -4.0, 24.48], [-10.11, -9.34, 24.48], [-7.28, -1.4, 24.65], [-8.92, -5.39, 26.01], [-11.99, -8.22, 25.89], [-2.98, -0.03, 25.97], [-11.72, -2.51, 25.79], [-10.27, -1.24, 27.04], [-7.57, -9.31, 27.39], [-7.4, -3.94, 27.59], [-10.59, -6.9, 27.57], [-6.78, -1.42, 28.49], [-9.6, -2.34, 29.35], [-10.91, -4.87, 28.8], [-9.28, -8.49, 28.82], [-8.3, -6.63, 29.94], [-11.93, -9.89, 30.05], [-4.12, -3.09, 6.69], [-2.13, -1.51, 6.94], [-3.34, -4.81, 8.45], [-5.3, -8.87, 8.63], [-15.15, -10.62, 8.31], [-5.92, -2.46, 8.25], [-4.65, -1.24, 9.82], [-13.58, -9.34, 9.6], [-12.98, -4.08, 9.6], [-4.44, -6.7, 9.88], [-6.08, -10.51, 11.34], [-2.9, -2.69, 11.18], [-5.91, -5.35, 11.19], [-14.72, -7.99, 11.17], [-13.28, -6.67, 12.46], [-4.64, -4.0, 12.68], [-16.01, -9.34, 12.68], [-1.48, -1.33, 12.89], [-2.95, -5.33, 14.15], [-5.9, -8.0, 14.15], [-8.85, 0.0, 14.15], [-5.9, -2.67, 14.15], [-4.43, -1.33, 15.41], [-13.49, -9.34, 15.63], [-13.06, -4.0, 15.63], [-4.43, -6.67, 15.84], [0.0, 0.0, 17.1], [-2.95, -2.67, 17.1], [-5.9, -5.33, 17.1], [-14.75, -8.0, 17.1], [-13.28, -6.67, 18.37], [-4.64, -4.0, 18.58], [-16.01, -9.34, 18.58], [-1.48, -1.33, 18.79], [-2.95, -5.33, 20.05], [-5.9, -8.0, 20.05], [-8.85, 0.0, 20.05], [-5.9, -2.67, 20.05], [-4.43, -1.33, 21.32], [-13.49, -9.34, 21.53], [-13.06, -4.0, 21.53], [-4.43, -6.67, 21.74], [0.0, 0.0, 23.0], [-2.95, -2.67, 23.0], [-5.9, -5.33, 23.0], [-14.75, -8.0, 23.0], [-13.28, -6.67, 24.27], [-4.64, -4.0, 24.48], [-16.01, -9.34, 24.48], [-1.53, -1.3, 24.64], [-14.54, -5.17, 25.91], [-5.73, -7.78, 26.06], [-8.8, -0.03, 25.78], [-5.97, -2.79, 26.06], [-4.33, -1.48, 27.35], [-13.52, -9.68, 27.46], [-12.62, -3.67, 27.56], [-4.15, -6.33, 27.73], [-0.37, -0.54, 28.6], [-3.17, -3.58, 28.5], [-5.24, -3.63, 30.09], [-14.64, -8.03, 28.77], [-13.15, -5.42, 30.04], [-16.62, -8.89, 29.87], [-4.54, -1.32, 43.71], [-2.01, -0.82, 43.02], [-2.85, -3.36, 42.35], [-4.54, -1.32, 41.28], [-2.0, -0.81, 40.4], [-2.85, -3.36, 39.52], [-4.52, -1.32, 38.62], [-1.99, -0.81, 37.72], [-2.84, -3.35, 36.82], [-4.52, -1.32, 35.92], [-1.99, -0.81, 34.99], [-2.82, -3.35, 34.13], [-4.48, -1.29, 33.2], [-1.99, -0.82, 32.23], [-2.89, -3.48, 31.44], [-4.23, -1.23, 30.38], [-3.7, -5.9, 43.71], [-12.97, -5.39, 43.02], [-13.81, -7.93, 42.35], [-3.69, -5.9, 41.28], [-12.96, -5.39, 40.4], [-13.8, -7.93, 39.52], [-3.68, -5.89, 38.62], [-12.95, -5.38, 37.72], [-13.8, -7.92, 36.82], [-3.68, -5.89, 35.92], [-12.94, -5.38, 35.09], [-13.78, -7.91, 34.09], [-3.69, -5.91, 33.22], [-12.93, -5.39, 32.49], [-13.76, -7.88, 31.27], [-3.87, -5.95, 30.34], [-12.13, -2.85, 43.71], [-9.6, -2.34, 43.02], [-10.44, -4.88, 42.35], [-12.12, -2.85, 41.28], [-9.59, -2.34, 40.4], [-10.43, -4.88, 39.52], [-12.11, -2.85, 38.62], [-9.58, -2.34, 37.72], [-10.42, -4.88, 36.82], [-12.11, -2.85, 35.92], [-9.57, -2.33, 34.99], [-10.39, -4.86, 34.07], [-12.08, -2.83, 33.16], [-9.52, -2.33, 32.27], [-10.36, -4.81, 31.27], [-12.35, -2.84, 30.48], [-11.29, -7.42, 43.71], [-8.76, -6.91, 43.02], [-9.6, -9.45, 42.35], [-11.28, -7.42, 41.28], [-8.75, -6.91, 40.4], [-9.59, -9.45, 39.52], [-11.26, -7.42, 38.62], [-8.74, -6.91, 37.72], [-9.58, -9.45, 36.82], [-11.27, -7.42, 35.92], [-8.74, -6.9, 35.07], [-9.56, -9.43, 34.12], [-11.23, -7.38, 33.22], [-8.72, -6.89, 32.42], [-9.66, -9.35, 31.38], [-11.2, -7.24, 30.32], [-7.91, -4.37, 43.71], [-5.38, -3.86, 43.02], [-6.22, -6.41, 42.35], [-7.91, -4.37, 41.28], [-5.38, -3.86, 40.4], [-6.22, -6.41, 39.52], [-7.89, -4.37, 38.62], [-5.37, -3.86, 37.72], [-6.21, -6.4, 36.82], [-7.89, -4.37, 35.92], [-5.36, -3.86, 35.08], [-6.22, -6.4, 34.13], [-7.88, -4.33, 33.17], [-5.34, -3.85, 32.49], [-6.21, -6.43, 31.46], [-7.66, -4.25, 30.25], [-7.07, -8.94, 43.71], [-16.34, -8.44, 43.02], [-11.28, -0.31, 42.35], [-7.06, -8.94, 41.28], [-16.33, -8.44, 40.4], [-11.27, -0.31, 39.52], [-7.05, -8.94, 38.62], [-16.33, -8.43, 37.72], [-11.27, -0.3, 36.82], [-7.05, -8.94, 35.92], [-16.31, -8.44, 35.05], [-11.26, -0.3, 34.08], [-7.05, -8.96, 33.18], [-16.3, -8.44, 32.37], [-11.21, -0.35, 31.39], [-7.24, -9.07, 30.44], [-14.66, -10.47, 43.71], [-12.13, -9.96, 43.02], [-7.07, -1.83, 42.35], [-14.65, -10.47, 41.28], [-12.12, -9.96, 40.4], [-7.06, -1.83, 39.52], [-14.64, -10.47, 38.62], [-12.11, -9.96, 37.72], [-7.05, -1.83, 36.82], [-14.64, -10.47, 35.92], [-12.1, -9.95, 35.1], [-7.04, -1.81, 34.1], [-14.63, -10.46, 33.16], [-12.08, -9.91, 32.5], [-6.92, -1.76, 31.36], [-14.49, -10.36, 30.36]], "relaxed_positions_A": [[-10.02, -3.09, 6.69], [-8.03, -1.51, 6.94], [-9.24, -4.81, 8.45], [-11.2, -8.87, 8.63], [-9.25, -10.62, 8.31], [-11.82, -2.46, 8.25], [-10.55, -1.24, 9.82], [-7.68, -9.34, 9.6], [-7.08, -4.08, 9.6], [-10.34, -6.7, 9.88], [-11.99, -10.51, 11.34], [-8.81, -2.69, 11.18], [-11.81, -5.35, 11.19], [-8.82, -7.99, 11.17], [-7.38, -6.67, 12.46], [-10.54, -4.0, 12.68], [-10.11, -9.34, 12.68], [-7.38, -1.33, 12.89], [-8.85, -5.33, 14.15], [-11.8, -8.0, 14.15], [-2.95, 0.0, 14.15], [-11.8, -2.67, 14.15], [-10.33, -1.33, 15.41], [-7.59, -9.34, 15.63], [-7.16, -4.0, 15.63], [-10.33, -6.67, 15.84], [-5.9, 0.0, 17.1], [-8.85, -2.67, 17.1], [-11.8, -5.33, 17.1], [-8.85, -8.0, 17.1], [-7.38, -6.67, 18.37], [-10.54, -4.0, 18.58], [-10.11, -9.34, 18.58], [-7.38, -1.33, 18.79], [-8.85, -5.33, 20.05], [-11.8, -8.0, 20.05], [-2.95, 0.0, 20.05], [-11.8, -2.67, 20.05], [-10.33, -1.33, 21.32], [-7.59, -9.34, 21.53], [-7.16, -4.0, 21.53], [-10.33, -6.67, 21.74], [-5.9, 0.0, 23.0], [-8.85, -2.67, 23.0], [-11.8, -5.33, 23.0], [-8.85, -8.0, 23.0], [-7.38, -6.67, 24.27], [-10.54, -4.0, 24.48], [-10.11, -9.34, 24.48], [-7.28, -1.39, 24.65], [-8.9, -5.36, 26.06], [-11.98, -8.2, 25.92], [-2.96, 0.01, 25.99], [-11.73, -2.51, 25.79], [-10.27, -1.27, 27.04], [-7.62, -9.26, 27.46], [-7.31, -3.95, 27.59], [-10.58, -6.85, 27.59], [-6.77, -1.4, 28.5], [-9.62, -2.34, 29.38], [-11.02, -4.85, 28.88], [-9.38, -8.54, 28.93], [-8.35, -6.56, 29.97], [-11.92, -9.85, 30.06], [-4.12, -3.09, 6.69], [-2.13, -1.51, 6.94], [-3.34, -4.81, 8.45], [-5.3, -8.87, 8.63], [-15.15, -10.62, 8.31], [-5.92, -2.46, 8.25], [-4.65, -1.24, 9.82], [-13.58, -9.34, 9.6], [-12.98, -4.08, 9.6], [-4.44, -6.7, 9.88], [-6.08, -10.51, 11.34], [-2.9, -2.69, 11.18], [-5.91, -5.35, 11.19], [-14.72, -7.99, 11.17], [-13.28, -6.67, 12.46], [-4.64, -4.0, 12.68], [-16.01, -9.34, 12.68], [-1.48, -1.33, 12.89], [-2.95, -5.33, 14.15], [-5.9, -8.0, 14.15], [-8.85, 0.0, 14.15], [-5.9, -2.67, 14.15], [-4.43, -1.33, 15.41], [-13.49, -9.34, 15.63], [-13.06, -4.0, 15.63], [-4.43, -6.67, 15.84], [0.0, 0.0, 17.1], [-2.95, -2.67, 17.1], [-5.9, -5.33, 17.1], [-14.75, -8.0, 17.1], [-13.28, -6.67, 18.37], [-4.64, -4.0, 18.58], [-16.01, -9.34, 18.58], [-1.48, -1.33, 18.79], [-2.95, -5.33, 20.05], [-5.9, -8.0, 20.05], [-8.85, 0.0, 20.05], [-5.9, -2.67, 20.05], [-4.43, -1.33, 21.32], [-13.49, -9.34, 21.53], [-13.06, -4.0, 21.53], [-4.43, -6.67, 21.74], [0.0, 0.0, 23.0], [-2.95, -2.67, 23.0], [-5.9, -5.33, 23.0], [-14.75, -8.0, 23.0], [-13.28, -6.67, 24.27], [-4.64, -4.0, 24.48], [-16.01, -9.34, 24.48], [-1.53, -1.28, 24.64], [-14.56, -5.22, 25.93], [-5.75, -7.8, 26.08], [-8.81, -0.03, 25.79], [-5.94, -2.76, 26.05], [-4.32, -1.45, 27.35], [-13.54, -9.64, 27.48], [-12.67, -3.7, 27.54], [-4.25, -6.33, 27.74], [-0.36, -0.54, 28.62], [-3.21, -3.63, 28.47], [-5.18, -3.54, 30.13], [-14.75, -8.03, 28.79], [-13.27, -5.46, 30.05], [-16.72, -8.88, 29.93], [-4.52, -1.34, 43.72], [-1.99, -0.83, 43.02], [-2.83, -3.37, 42.36], [-4.51, -1.34, 41.29], [-1.98, -0.83, 40.41], [-2.82, -3.37, 39.52], [-4.5, -1.33, 38.63], [-1.97, -0.82, 37.72], [-2.81, -3.36, 36.83], [-4.5, -1.33, 35.93], [-1.97, -0.82, 34.97], [-2.79, -3.35, 34.15], [-4.46, -1.3, 33.24], [-1.98, -0.86, 32.19], [-2.9, -3.5, 31.43], [-4.11, -1.15, 30.29], [-3.67, -5.91, 43.72], [-12.95, -5.4, 43.02], [-13.79, -7.94, 42.36], [-3.67, -5.91, 41.29], [-12.94, -5.4, 40.41], [-13.78, -7.94, 39.52], [-3.65, -5.91, 38.63], [-12.93, -5.4, 37.72], [-13.77, -7.94, 36.83], [-3.65, -5.91, 35.93], [-12.92, -5.39, 35.06], [-13.78, -7.92, 34.12], [-3.68, -5.93, 33.25], [-12.9, -5.4, 32.48], [-13.77, -7.89, 31.27], [-3.97, -5.99, 30.36], [-12.1, -2.86, 43.72], [-9.58, -2.35, 43.02], [-10.41, -4.89, 42.36], [-12.1, -2.86, 41.29], [-9.57, -2.35, 40.41], [-10.41, -4.89, 39.52], [-12.08, -2.86, 38.63], [-9.56, -2.35, 37.72], [-10.4, -4.89, 36.83], [-12.08, -2.86, 35.93], [-9.55, -2.36, 35.0], [-10.38, -4.88, 34.11], [-12.05, -2.85, 33.17], [-9.49, -2.36, 32.3], [-10.27, -4.8, 31.27], [-12.39, -2.83, 30.48], [-11.26, -7.43, 43.72], [-8.73, -6.92, 43.02], [-9.57, -9.47, 42.36], [-11.25, -7.43, 41.29], [-8.72, -6.92, 40.41], [-9.56, -9.47, 39.52], [-11.24, -7.43, 38.63], [-8.71, -6.92, 37.72], [-9.56, -9.46, 36.83], [-11.24, -7.43, 35.93], [-8.71, -6.92, 35.07], [-9.54, -9.45, 34.15], [-11.22, -7.39, 33.24], [-8.72, -6.92, 32.44], [-9.69, -9.34, 31.41], [-11.19, -7.14, 30.31], [-7.89, -4.38, 43.72], [-5.36, -3.88, 43.02], [-6.2, -6.42, 42.36], [-7.88, -4.38, 41.29], [-5.35, -3.87, 40.41], [-6.19, -6.42, 39.52], [-7.87, -4.38, 38.63], [-5.34, -3.87, 37.72], [-6.18, -6.41, 36.83], [-7.87, -4.38, 35.93], [-5.34, -3.87, 35.07], [-6.19, -6.42, 34.18], [-7.87, -4.34, 33.21], [-5.34, -3.89, 32.51], [-6.23, -6.51, 31.51], [-7.54, -4.21, 30.21], [-7.05, -8.96, 43.72], [-16.32, -8.45, 43.02], [-11.26, -0.32, 42.36], [-7.04, -8.96, 41.29], [-16.31, -8.45, 40.41], [-11.25, -0.32, 39.52], [-7.03, -8.95, 38.63], [-16.3, -8.44, 37.72], [-11.24, -0.32, 36.83], [-7.03, -8.96, 35.93], [-16.29, -8.46, 35.04], [-11.26, -0.32, 34.12], [-7.04, -8.98, 33.23], [-16.28, -8.46, 32.41], [-11.17, -0.41, 31.44], [-7.36, -9.17, 30.42], [-14.63, -10.48, 43.72], [-12.1, -9.97, 43.02], [-7.04, -1.84, 42.36], [-14.63, -10.48, 41.29], [-12.1, -9.97, 40.41], [-7.04, -1.85, 39.52], [-14.61, -10.48, 38.63], [-12.09, -9.97, 37.72], [-7.03, -1.84, 36.83], [-14.61, -10.48, 35.93], [-12.09, -9.97, 35.07], [-7.02, -1.82, 34.12], [-14.61, -10.48, 33.18], [-12.09, -9.94, 32.5], [-6.92, -1.76, 31.39], [-14.47, -10.3, 30.32]], "largest_force_eV_per_A": 0.075}, "notes_on_the_results": {"known_limit": "Against measurements of liquid metals on crystals with a gap, this method's works of separation did worse than predicting no change. They are those of ideal, clean faces, and can be many times the measured ones, above all on diamond, SiC and nitrides. Our DFT code often warns that a k-mesh, which is shifted off Γ, lacks the crystal's symmetry. For 107 bulk crystals with that warning, the HSE06 gaps were within 0.1 eV of VASP's. Its effect on the slabs is untested. ", "warnings": ["Alone, the slab of MgSiAs₂ has states deep in its gap, as a face that isn't fully reconstructed does. Its bare levels, the dipole and the work may therefore be far from a real surface's, and so may the line-up where the crystals hardly bond.", "The joined cell has rearranged, moving an atom of Si in MgSiAs₂ by 2.3 Å, and another search could end elsewhere.", "The crystals have begun to react or mix, and the values include that. These atoms have lost at least half of their shortest bonds to their own crystal, and are bonded to the other: 1 As of MgSiAs₂ (from Si to Ti), 2 As of MgSiAs₂ (from Si to W) and 1 Si of MgSiAs₂ (from As to W).", "Alone, the slab of MgSiAs₂ has rearranged, moving an atom of Mg by 2.2 Å. Its bare levels are that slab's, and the work is measured against it."]}, "run_times": ["structure search with the learned potential PET-MAD and D3 (240 atoms): 1,957 s on 16 vCPUs (AMD EPYC).", "r²SCAN+rVV10 potentials and edges of a bulk crystal in our DFT code (8 atoms): 14 s on 16 vCPUs (Intel Xeon).", "HSE06 band edges of a bulk crystal in our DFT code (8 atoms): 16 s on 16 vCPUs (AMD EPYC).", "r²SCAN+rVV10 relaxation of a slab in our DFT code, 7 runs (112 to 240 atoms): 138 to 1,569 s each on 16 vCPUs (AMD EPYC, Intel Xeon).", "r²SCAN+rVV10 single point of a slab in our DFT code, 3 runs (240 atoms): 611 to 911 s each on 60 vCPUs (AMD EPYC, Intel Xeon).", "r²SCAN+rVV10 single point of a slab in our DFT code, 4 runs (112 to 128 atoms): 110 to 302 s each on 16 vCPUs (AMD EPYC)."]}